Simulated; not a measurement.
{"series": "Ir clusters on α-cristobalite SiO₂(101) with 2.4 OSiMe₃ and 2.4 OH per nm²", "what_changes": "the number of atoms", "about": "These values are gathered from the members' own records, and the series may have further members that aren't given here. A pair of members is compared in the methods that have both. The methods disagree on it if two put it in opposite orders, each by more than any stated margin, and it's otherwise too close to tell if one is within that margin. Signs are counted likewise. A percentage is null where the mean size is within the margin. Agreement between methods doesn't show that they're right.", "quantities": [{"quantity": "heaped less flat, for the whole cluster (positive if flat is lower), in eV", "methods_and_checks": ["Slab DFT in our DFT code, on the lowest flat and heaped clusters that a search with learned potentials and DFT found. Each semilocal method relaxed those, and any hybrid's or VASP's values are single points. A positive binding is a gain. One that breaks or much stretches a bond of the slab counts as reacted, and is used only where no other was found, or where most clusters react. A cluster is heaped if an atom sits on top of others, or stands over 1.2 Å above one and clearly further from the slab, so an upright one counts. Any other is called flat, and can be tilted, puckered or even three-dimensional. Either may be a saddle. This method missed our own marks against measurements. In r²SCAN+rVV10, dimers' binding on metals had a median error of 47% (0.09 eV; always guessing the measured median gives 34%), too strong in 6 of 14, with the right sign in 10 of 11 changes over 0.1 eV. Lone atoms' binding, nearly all on metals, had a median error of 26% (0.53 eV; always guessing the measured median gives 15%), too strong in 21 of 26, with the right sign in 48 of 62 changes over 0.1 eV. Whether the flat cluster of six is the lower gave the observed wetting in 50 of 59 pairs, and wrongly said 'wets' in 9 and 'does not wet' in 0, while guessing that metals alone are wetted gets 50. No nitride, silica or passivated face was among these. The search can miss a form's lowest cluster, and the slab, its mesh or a sheet's cell can be too small. A search of twice the effort from another seed, on 25 random pairs whose surface mostly stays intact, ended over 0.1 eV lower for 8 of 129 structures and as much higher for 1 (by at most 1.2 eV, or 11% of that one's binding against free atoms). It found 6 forms that the first hadn't, and missed 3. With a denser mesh (and a metal one layer thicker) or a wider sheet, the binding per atom of 12 clusters of four against free atoms moved by at most 0.09 eV (2%). Heaped less flat moved by at most 0.11 eV (10% of its mean size), but for one case whose new search missed the lowest heap, by 2.0 eV."], "members": [{"member": "2 atoms", "note": "A reacted structure lies 2.4 eV lower in r²SCAN+rVV10. Its own record lists doubts.", "r²SCAN+rVV10": 0.08, "PBEsol": 0.11, "rev-vdW-DF2": -0.06, "HSE06+D3(BJ)": 0.02}, {"member": "3 atoms", "note": "Its flat form's atoms differ in height by 1.0 Å, so that form isn't a level layer. A reacted structure lies 1.7 eV lower in r²SCAN+rVV10. In PBEsol a structure is from another search. Its own record lists doubts.", "r²SCAN+rVV10": 0.34, "PBEsol": 0.71, "rev-vdW-DF2": 0.27}, {"member": "4 atoms", "note": "Its flat form's atoms differ in height by 1.1 Å, so that form isn't a level layer. Its heaped form reaches 1.0 Å deeper than the flat one, into the surface or a hollow of it, and so isn't a mound on top. A reacted structure lies 2.8 eV lower in r²SCAN+rVV10. In PBEsol a structure is from another search. Its own record lists doubts.", "r²SCAN+rVV10": 0.33, "rev-vdW-DF2": 0.26, "HSE06+D3(BJ)": 0.05}, {"member": "5 atoms", "note": "Its flat form's atoms differ in height by 2.0 Å, so that form isn't a level layer. A reacted structure lies 2.4 eV lower in r²SCAN+rVV10. Its own record lists doubts.", "r²SCAN+rVV10": -0.1}, {"member": "6 atoms", "note": "Its flat form's atoms differ in height by 1.1 Å, so that form isn't a level layer. A reacted structure lies 1.4 eV lower in r²SCAN+rVV10. Its own record lists doubts.", "r²SCAN+rVV10": -1.17, "rev-vdW-DF2": -0.86, "HSE06+D3(BJ)": -1.03}], "agreement": {"margin": 0.05, "all methods": {"on_each_member's_sign": {"agree": 2, "disagree": 1, "too_close_to_tell": 1}, "on_each_pair's_order": {"agree": 4, "disagree": 0, "too_close_to_tell": 2}}, "rev-vdW-DF2 against r²SCAN+rVV10": {"on_each_member's_sign": {"agree": 3, "disagree": 1}, "on_each_pair's_order": {"agree": 5, "disagree": 0, "too_close_to_tell": 1}, "mean_difference": 0.0075, "mean_absolute_difference_as_percent_of_the_mean_size": 30.7, "mean_absolute_difference_in_changes_between_members_as_percent_of_their_mean_size": 28.2}, "HSE06+D3(BJ) against r²SCAN+rVV10": {"on_each_member's_sign": {"agree": 1, "disagree": 0, "too_close_to_tell": 2}, "on_each_pair's_order": {"agree": 2, "disagree": 0, "too_close_to_tell": 1}, "mean_difference": -0.0667, "mean_absolute_difference_as_percent_of_the_mean_size": 30.4, "mean_absolute_difference_in_changes_between_members_as_percent_of_their_mean_size": 28.0}, "PBEsol against r²SCAN+rVV10": {"on_each_member's_sign": {"agree": 2, "disagree": 0}, "on_each_pair's_order": {"agree": 1, "disagree": 0}, "mean_difference": 0.2, "mean_absolute_difference_as_percent_of_the_mean_size": 95.2, "mean_absolute_difference_in_changes_between_members_as_percent_of_their_mean_size": 130.8}}}, {"quantity": "binding of the last atom, against a lone adatom, in eV", "methods_and_checks": ["Slab DFT in our DFT code, on the lowest flat and heaped clusters that a search with learned potentials and DFT found. Each semilocal method relaxed those, and any hybrid's or VASP's values are single points. A positive binding is a gain. One that breaks or much stretches a bond of the slab counts as reacted, and is used only where no other was found, or where most clusters react. A cluster is heaped if an atom sits on top of others, or stands over 1.2 Å above one and clearly further from the slab, so an upright one counts. Any other is called flat, and can be tilted, puckered or even three-dimensional. Either may be a saddle. This method missed our own marks against measurements. In r²SCAN+rVV10, dimers' binding on metals had a median error of 47% (0.09 eV; always guessing the measured median gives 34%), too strong in 6 of 14, with the right sign in 10 of 11 changes over 0.1 eV. Lone atoms' binding, nearly all on metals, had a median error of 26% (0.53 eV; always guessing the measured median gives 15%), too strong in 21 of 26, with the right sign in 48 of 62 changes over 0.1 eV. Whether the flat cluster of six is the lower gave the observed wetting in 50 of 59 pairs, and wrongly said 'wets' in 9 and 'does not wet' in 0, while guessing that metals alone are wetted gets 50. No nitride, silica or passivated face was among these. The search can miss a form's lowest cluster, and the slab, its mesh or a sheet's cell can be too small. A search of twice the effort from another seed, on 25 random pairs whose surface mostly stays intact, ended over 0.1 eV lower for 8 of 129 structures and as much higher for 1 (by at most 1.2 eV, or 11% of that one's binding against free atoms). It found 6 forms that the first hadn't, and missed 3. With a denser mesh (and a metal one layer thicker) or a wider sheet, the binding per atom of 12 clusters of four against free atoms moved by at most 0.09 eV (2%). Heaped less flat moved by at most 0.11 eV (10% of its mean size), but for one case whose new search missed the lowest heap, by 2.0 eV."], "members": [{"member": "2 atoms", "note": "A reacted structure lies 2.4 eV lower in r²SCAN+rVV10. Its own record lists doubts.", "r²SCAN+rVV10": 2.01, "PBEsol": 1.45, "rev-vdW-DF2": 2.14, "HSE06+D3(BJ)": 1.7}, {"member": "3 atoms", "note": "Its flat form's atoms differ in height by 1.0 Å, so that form isn't a level layer. A reacted structure lies 1.7 eV lower in r²SCAN+rVV10. In PBEsol a structure is from another search. Its own record lists doubts.", "r²SCAN+rVV10": 3.52, "PBEsol": 3.93, "rev-vdW-DF2": 3.48}, {"member": "4 atoms", "note": "Its flat form's atoms differ in height by 1.1 Å, so that form isn't a level layer. Its heaped form reaches 1.0 Å deeper than the flat one, into the surface or a hollow of it, and so isn't a mound on top. A reacted structure lies 2.8 eV lower in r²SCAN+rVV10. In PBEsol a structure is from another search. Its own record lists doubts.", "r²SCAN+rVV10": 2.77, "rev-vdW-DF2": 3.03}, {"member": "5 atoms", "note": "Its flat form's atoms differ in height by 2.0 Å, so that form isn't a level layer. A reacted structure lies 2.4 eV lower in r²SCAN+rVV10. Its own record lists doubts.", "r²SCAN+rVV10": 2.87, "rev-vdW-DF2": 3.02}, {"member": "6 atoms", "note": "Its flat form's atoms differ in height by 1.1 Å, so that form isn't a level layer. A reacted structure lies 1.4 eV lower in r²SCAN+rVV10. Its own record lists doubts.", "r²SCAN+rVV10": 3.91, "rev-vdW-DF2": 3.91}], "agreement": {"margin": 0.05, "all methods": {"on_each_member's_sign": {"agree": 5, "disagree": 0}, "on_each_pair's_order": {"agree": 9, "disagree": 0, "too_close_to_tell": 1}}, "rev-vdW-DF2 against r²SCAN+rVV10": {"on_each_member's_sign": {"agree": 5, "disagree": 0}, "on_each_pair's_order": {"agree": 9, "disagree": 0, "too_close_to_tell": 1}, "mean_difference": 0.1, "mean_absolute_difference_as_percent_of_the_mean_size": 3.8, "mean_absolute_difference_in_changes_between_members_as_percent_of_their_mean_size": 16.5}, "PBEsol against r²SCAN+rVV10": {"on_each_member's_sign": {"agree": 2, "disagree": 0}, "on_each_pair's_order": {"agree": 1, "disagree": 0}, "mean_difference": -0.075, "mean_absolute_difference_as_percent_of_the_mean_size": 17.5, "mean_absolute_difference_in_changes_between_members_as_percent_of_their_mean_size": 64.2}}}, {"quantity": "energy per atom over the bulk metal, in eV", "methods_and_checks": ["Slab DFT in our DFT code, on the lowest flat and heaped clusters that a search with learned potentials and DFT found. Each semilocal method relaxed those, and any hybrid's or VASP's values are single points. A positive binding is a gain. One that breaks or much stretches a bond of the slab counts as reacted, and is used only where no other was found, or where most clusters react. A cluster is heaped if an atom sits on top of others, or stands over 1.2 Å above one and clearly further from the slab, so an upright one counts. Any other is called flat, and can be tilted, puckered or even three-dimensional. Either may be a saddle. This method missed our own marks against measurements. In r²SCAN+rVV10, dimers' binding on metals had a median error of 47% (0.09 eV; always guessing the measured median gives 34%), too strong in 6 of 14, with the right sign in 10 of 11 changes over 0.1 eV. Lone atoms' binding, nearly all on metals, had a median error of 26% (0.53 eV; always guessing the measured median gives 15%), too strong in 21 of 26, with the right sign in 48 of 62 changes over 0.1 eV. Whether the flat cluster of six is the lower gave the observed wetting in 50 of 59 pairs, and wrongly said 'wets' in 9 and 'does not wet' in 0, while guessing that metals alone are wetted gets 50. No nitride, silica or passivated face was among these. The search can miss a form's lowest cluster, and the slab, its mesh or a sheet's cell can be too small. A search of twice the effort from another seed, on 25 random pairs whose surface mostly stays intact, ended over 0.1 eV lower for 8 of 129 structures and as much higher for 1 (by at most 1.2 eV, or 11% of that one's binding against free atoms). It found 6 forms that the first hadn't, and missed 3. With a denser mesh (and a metal one layer thicker) or a wider sheet, the binding per atom of 12 clusters of four against free atoms moved by at most 0.09 eV (2%). Heaped less flat moved by at most 0.11 eV (10% of its mean size), but for one case whose new search missed the lowest heap, by 2.0 eV."], "members": [{"member": "2 atoms", "note": "A reacted structure lies 2.4 eV lower in r²SCAN+rVV10. Its own record lists doubts.", "r²SCAN+rVV10": 4.73, "PBEsol": 5.05, "rev-vdW-DF2": 4.68}, {"member": "3 atoms", "note": "Its flat form's atoms differ in height by 1.0 Å, so that form isn't a level layer. A reacted structure lies 1.7 eV lower in r²SCAN+rVV10. In PBEsol a structure is from another search. Its own record lists doubts.", "r²SCAN+rVV10": 3.89, "PBEsol": 3.98, "rev-vdW-DF2": 3.87}, {"member": "4 atoms", "note": "Its flat form's atoms differ in height by 1.1 Å, so that form isn't a level layer. Its heaped form reaches 1.0 Å deeper than the flat one, into the surface or a hollow of it, and so isn't a mound on top. A reacted structure lies 2.8 eV lower in r²SCAN+rVV10. In PBEsol a structure is from another search. Its own record lists doubts.", "r²SCAN+rVV10": 3.66, "rev-vdW-DF2": 3.59}, {"member": "5 atoms", "note": "Its flat form's atoms differ in height by 2.0 Å, so that form isn't a level layer. A reacted structure lies 2.4 eV lower in r²SCAN+rVV10. Its own record lists doubts.", "r²SCAN+rVV10": 3.5, "PBEsol": 3.43, "rev-vdW-DF2": 3.41}, {"member": "6 atoms", "note": "Its flat form's atoms differ in height by 1.1 Å, so that form isn't a level layer. A reacted structure lies 1.4 eV lower in r²SCAN+rVV10. Its own record lists doubts.", "r²SCAN+rVV10": 3.22, "rev-vdW-DF2": 3.15}], "agreement": {"margin": 0.04, "all methods": {"on_each_member's_sign": {"agree": 5, "disagree": 0}, "on_each_pair's_order": {"agree": 10, "disagree": 0}}, "rev-vdW-DF2 against r²SCAN+rVV10": {"on_each_member's_sign": {"agree": 5, "disagree": 0}, "on_each_pair's_order": {"agree": 10, "disagree": 0}, "mean_difference": -0.06, "mean_absolute_difference_as_percent_of_the_mean_size": 1.6, "mean_absolute_difference_in_changes_between_members_as_percent_of_their_mean_size": 4.7}, "PBEsol against r²SCAN+rVV10": {"on_each_member's_sign": {"agree": 3, "disagree": 0}, "on_each_pair's_order": {"agree": 3, "disagree": 0}, "mean_difference": 0.113, "mean_absolute_difference_as_percent_of_the_mean_size": 4.0, "mean_absolute_difference_in_changes_between_members_as_percent_of_their_mean_size": 31.7}}}]}